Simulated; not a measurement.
{"formula": "VTe3", "space_group": "P2_1/c", "property": "effective masses", "method": {"name": "r²SCAN+rVV10 without spin–orbit coupling or phonons, as the bare bands' conductivity masses, averaged over each edge's carriers at 300 K", "program": "The DFT code and BoltzTraP2 26.3.1"}, "notes": ["The layers lie in the bc plane.", "A carrier's mass is the harmonic mean over directions.", "The distance to the next band is the least at one k-point, among the states within 0.1 eV of the edge.", "The masses are averaged over magnetic domains.", "Spin–orbit coupling on its heavy atoms can change the masses markedly.", "The moments are held in their order, which a real crystal may have lost at 300 K. Another order, even of nearly the same energy, can halve or double a heavy mass.", "The remaining notes are on the crystal's structure and ground state.", "Without a U, the gap in r²SCAN+rVV10 of a compound with moments on an open d shell can be several times too narrow.", "r²SCAN+rVV10 can choose the wrong magnetic order, or give one to a crystal that really has none."], "caution": "Some of these results are doubtful; see the notes after them.", "values": {"electron_mass_mₑ": 4.3, "electron_masses_by_direction_mₑ": {"along b": 2.9, "along c": 3.7, "normal to the bc plane": 14}, "electron_mass_within_layers_mₑ": 3.2, "electron_density_of_states_mass_mₑ": 6.7, "effective_density_of_conduction_states_at_300_K_per_cm3": 4.3e+20, "distance_to_the_next_conduction_band_of_its_spin_eV": 0.0, "hole_mass_mₑ": 7.6, "hole_masses_by_direction_mₑ": {"at 6° from c": 5.2, "along b": 7.2, "at 6° from the normal to the bc plane": 15}, "hole_mass_within_layers_mₑ": 6.1, "hole_density_of_states_mass_mₑ": 7.1, "effective_density_of_valence_states_at_300_K_per_cm3": 4.7e+20, "distance_to_the_next_valence_band_of_its_spin_eV": 0.0}, "structure": {"cell": {"a": 7.992, "b": 11.118, "c": 11.647, "beta": 117.95}, "sites": [["V", "4e", 0.0014, 0, 0.1619], ["V", "4e", 0.0151, 0.2424, 0.5051], ["Te", "4e", 0.1938, 0.6197, 0.2289], ["Te", "4e", 0.1977, 0.6206, 0.8966], ["Te", "4e", 0.2485, 0.5897, 0.5797], ["Te", "4e", 0.2756, 0.1692, 0.9341], ["Te", "4e", 0.2757, 0.1715, 0.245], ["Te", "4e", 0.2818, 0.0572, 0.5902]], "relaxed_in": "r²SCAN+rVV10", "starting_structure": "a guess, made by putting other elements into another crystal's structure, and relaxing or resizing it with learned potentials"}, "ground_state": {"method": "r²SCAN+rVV10", "program": "dft", "energy_above_hull_meV_per_atom": 55, "magnetic_order": "antiferromagnetic"}, "notes_on_the_results": {"notes": ["The gap of these bands, 0.46 eV, is well under HSE06's, 0.89, but HSE06 can overstate the gaps of such compounds, so either may be the nearer.", "The real crystal may be a metal, without these band edges.", "The magnetic cell is twice as large as the crystal's primitive cell. That folds the bands, so the next band can be the same one, brought from another wavevector.", "The remaining notes are on the crystal's structure and ground state.", "In its magnetic order, a distortion shifts atoms by up to 0.01 Å, which is averaged out in the structure that is given."], "on_the_method": {"known_error": "We have no test on magnets or on bands as narrow as its electrons' and holes', whose masses depend strongly on the functional, and whose real carriers often hop as small polarons."}}, "run_times": {"this_property": ["r²SCAN+rVV10 single point with band energies, 9 runs (64 atoms, 24 k-points, spin-polarised): from 2.2 min (bands at 20 k-points) to 27 min (bands at 160 k-points) on 16 vCPUs, summing to 1.9 h.", "BoltzTraP2, band interpolation and Boltzmann transport (64 atoms, 52 bands, 400 irreducible k-points): 6 s on 4 vCPUs (AMD EPYC).", "Together these used 30 vCPU-hours."]}}